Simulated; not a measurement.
{"formula": "CuMnRhSe4", "space_group": "Imma", "property": "plasma frequency and Fermi velocity", "method": {"name": "r²SCAN", "program": "The DFT code and BoltzTraP2 26.3.1", "known_error": "In our tests on 28 metals, its plasma frequencies missed the measured ones by 13% in the median and were mostly too high, most of all in the magnets Fe and FeSn, at 1.7 and 2.6 times the measured."}, "notes": ["BoltzTraP2 interpolated the bands from 2197 irreducible k-points. The sums over the Fermi surface are at 300 K, without spin–orbit coupling. The plasma frequency is Drude's, unscreened. All electrons are taken to have one mean free path λ, which isn't calculated. Correlations that make electrons heavier are left out.", "These are the figures of the magnetic order that is given, and can change much with that order.", "The remaining notes are on the crystal's structure and ground state.", "Without a U, r²SCAN can turn an insulating sulfide or selenide with moments into a metal, as r²SCAN did GaV₄S₈ in our tests, though most such metals had no gap in HSE06 either.", "r²SCAN can give a metal moments that are too large, or that the real one lacks, and can choose the wrong order."], "structure": {"cell": {"a": 7.259, "b": 7.408, "c": 10.306}, "sites": [["Cu", "4e", 0, 0.25, 0.6266], ["Mn", "4c", 0.25, 0.25, 0.25], ["Rh", "4a", 0, 0, 0], ["Se", "8h", 0, 0.015, 0.2422], ["Se", "8i", 0.2305, 0.25, 0.0068]], "relaxed_in": "r²SCAN", "starting_structure": "a guess, made by putting other elements into another crystal's structure, and relaxing or resizing it with learned potentials"}, "values": {"plasma_frequency_eV": 1.82, "rms_fermi_velocity_1e5_m_per_s": 2.59, "resistivity_times_mean_free_path_1e-16_ohm_m2": 40.6, "lowest_plasma_frequency_eV": 1.61, "highest_plasma_frequency_eV": 2.06, "resistivity_times_mean_free_path_along_best_axis_1e-16_ohm_m2": 35.7, "resistivity_times_mean_free_path_along_worst_axis_1e-16_ohm_m2": 47.8, "spin_polarisation_of_current_percent": 86}, "ground_state": {"method": "r²SCAN", "program": "dft", "energy_above_hull_meV_per_atom": 0, "magnetic_order": "ferromagnetic"}, "notes_on_the_results": {"notes": ["The plasma frequency is 2.06 eV along b, 1.76 along a and 1.61 along c, with a root mean square of 1.82.", "The resistivity times λ is 35.7 × 10⁻¹⁶ Ω m² along b, 40.2 along a and 47.8 along c, with a harmonic mean of 40.6.", "The mean plasma frequency is 1.76 eV for the majority spin and 0.48 eV for the minority spin, which add in squares. In these sums the two spins have 0.33 and 0.05 states per eV and atom, with root-mean-square velocities of 2.68 and 1.88 × 10⁵ m/s. With one relaxation time, the current's spin polarisation is 86%, in favour of the majority spin."]}, "run_times": {"this_property": ["r²SCAN single point with band energies, 16 runs (14 atoms, 384 k-points, spin-polarised): from 43 s (bands at 58 k-points) to 96 s (bands at 320 k-points) on 16 vCPUs (AMD EPYC), summing to 19 min.", "BoltzTraP2, band interpolation and Boltzmann transport, 5 runs (14 atoms, 9 bands): from 3 s (58 irreducible k-points) to 30 s (2,197 irreducible k-points) on 4 vCPUs (AMD EPYC), summing to 48 s.", "Together these used 5.1 vCPU-hours."]}}